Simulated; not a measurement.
{"formula": "Cs6ZnS4", "space_group": "P6_3mc", "property": "band gap", "method": {"name": "HSE06, without phonons or spin–orbit coupling, but for the values that name the coupling", "program": "dft", "known_error": "In our tests on 150 semiconductors to which it gave 1 to 4 eV, HSE06 missed the measured gap by 0.3 eV on average, and was up to about 1 eV too narrow in ionic ones."}, "structure": {"cell": {"a": 10.455, "c": 8.342}, "sites": [["Cs", "6c", 0.1446, 0.8554, 0], ["Cs", "6c", 0.4682, 0.5318, 0.3158], ["Zn", "2b", "1/3", "2/3", 0.708], ["S", "2b", "1/3", "2/3", -0.0015], ["S", "6c", 0.2055, 0.7945, 0.6184]], "relaxed_in": "r²SCAN+rVV10", "starting_structure": "a guess, made by putting other elements into another crystal's structure, and relaxing or resizing it with learned potentials"}, "values": {"band_gap_eV": 2.64, "gap_type": "direct", "valence_top_at": "Γ", "conduction_bottom_at": "Γ", "least_direct_gap_eV": 2.64, "band_gap_with_spin_orbit_eV": 2.64}, "ground_state": {"method": "r²SCAN+rVV10", "program": "dft", "energy_above_hull_meV_per_atom": 3, "band_gap_eV": 1.96, "magnetic_order": "none"}, "notes_on_the_results": {"notes": ["Spin–orbit coupling doesn't change the gap in r²SCAN on this structure, and so is taken not to change HSE06's."]}, "run_times": {"this_property": ["HSE06 single point with band energies (22 atoms, 3×3×3 k-mesh, bands at 4 k-points): 72 s on 32 vCPUs (Intel Xeon).", "r²SCAN single point, 2 runs (22 atoms): 28 s (3×3×3 k-mesh) and 49 s (80 k-points) on 4 vCPUs (Intel Xeon).", "r²SCAN single point with band energies (22 atoms, 3×3×3 k-mesh, bands at 28 k-points): 11 s on 16 vCPUs (AMD EPYC).", "r²SCAN single point with band energies (22 atoms, 3×3×3 k-mesh, bands at 3 k-points): 36 s on 4 vCPUs (Intel Xeon).", "r²SCAN+SOC single point with band energies (22 atoms, 3×3×3 k-mesh, with a search for the band edges over many further k-points): 49 s on 16 vCPUs (AMD EPYC).", "Together these used 62 vCPU-minutes.", "Of these, the runs added for a study of the band edges with spin–orbit coupling (methods run: r²SCAN, r²SCAN+SOC) used 24 vCPU-minutes.", "A calculation may also rest on runs that weren't added for it."]}}